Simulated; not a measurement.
{"material": "R-3m KHoS₂(10-14) on P6₃/mmc AgAlO₂(10-10)", "family": "junctions of semiconductors and insulators", "design": {"substrate": "AgAlO2", "film": "KHoS2", "fit": 1}, "method": "One abrupt interface between two stoichiometric slabs in vacuum, at 0 K, with the film strained to the substrate. Indices are on the axes of each space group's standard setting. Each crystal was relaxed beforehand in r²SCAN+rVV10 in VASP. The learned potential PET-MAD ranked its faces and endings, and with D3 chose the arrangement, and but for magnetic metals and some other magnets set the film's thinning and inner displacements and each slab's far face, which DFT holds as they are. r²SCAN+rVV10 in our DFT code (PAW, 480 eV, dipole correction) relaxed up to 6 Å on each side of the interface, and the same atoms of each slab alone, for up to three pairs of endings. The values are those of the pair with the highest work of separation less the cost of its two cuts, which is the potential's less what the bare slabs gain in DFT. Band edges are those of the unstrained bulk crystals in HSE06, plus any spin–orbit shift from r²SCAN in VASP, lined up by the atoms' potentials in each slab's middle, and followed to the interface along any field there.", "check_against_measurements": {"summary": "The valence offsets were compared with published measurements on 103 pairs, whatever face was measured, and the conduction offsets on 40, many of them derived from measured gaps. They were 0.91 and 0.93 eV off (root mean square). Half of the valence offsets were within 0.38 eV, but 19 missed by over 1 eV, and the worst by 3.9 eV. Sorted afterwards, those with a face that is said to be made neutral by a partly filled plane, or with a warning of a field, did no better than predicting no change, and those with a gap of over 6 eV were about 1.2 eV off. The work and the dipole are unchecked. About a fifth of the library was added after this comparison: most of its magnets, ordered alloys and semimetals, every crystal of over 24 atoms, and those with Pr, Nd or a noble gas.", "properties": {"valence offset": {"bar": "missed, with a mean error in a change of 0.92 eV, against a bar of 0.35 and 1.76 for predicting no change", "least_change_taken_as_resolved": "0.95 eV"}, "conduction offset": {"bar": "missed, with a mean error in a change of 0.70 eV, against a bar of 0.35 and 1.42 for predicting no change", "least_change_taken_as_resolved": "0.95 eV"}}}, "known_limit": "Where our DFT code holds a lanthanide's 4f shell in the core, it uses pslibrary's PAW files with an added f projector. That projector was set by agreement with VASP, so a repeat in VASP isn't wholly independent.", "warnings": ["The 4f electrons of Ho are held in the core, as for a trivalent atom, by pslibrary's PAW files with an added f projector that was set by agreement with VASP.", "Nothing tests how far the two crystals would react in time, or whether this interface could be grown. Other faces, endings or oxygen contents can give very different values."], "substrate": {"formula": "AgAlO2", "space_group": "P6_3/mmc", "lattice_lengths_A": [2.869, 2.869, 12.224], "face": "(10-10)", "cells_in_the_ending": 1, "outer_planes_before_relaxing": "AgO₂, Al₂ at 0.8 Å, AgO₂ at 1.7 Å, AgO₂ at 2.5 Å", "on_the_relaxed_bare_face": "each element's outermost atom lies at a depth of 0.0 Å for Ag, 0.2 Å for O and 1.0 Å for Al", "hse06_gap_eV": 2.88, "r2scan_rvv10_gap_without_spin_orbit_coupling_eV": 1.92, "spin_orbit_coupling_included": true, "bare_ionisation_energy_eV": 6.54, "bare_electron_affinity_eV": 3.66}, "film": {"formula": "KHoS2", "space_group": "R-3m", "lattice_lengths_A": [4.0, 4.0, 21.816], "face": "(10-14)", "cells_in_the_ending": 1, "outer_planes_before_relaxing": "KHoS, S at 0.4 Å, KHoS at 3.0 Å", "on_the_relaxed_bare_face": "each element's outermost atom lies at a depth of 0.0 Å for K, 0.0 Å for S and 0.4 Å for Ho", "note": "The lattice lengths are the unstrained crystal's, and the bare levels the strained film's.", "hse06_gap_eV": 3.18, "r2scan_rvv10_gap_without_spin_orbit_coupling_eV": 2.65, "spin_orbit_coupling_included": true, "bare_ionisation_energy_eV": 5.41, "bare_electron_affinity_eV": 2.23}, "fit": "3 cells of KHoS₂(10-14) on 3 of AgAlO₂(10-10), with [20-2-1] along [1-210], in 105.2 Å² and 276 atoms; the film is strained by +1.9% and −0.1% in the plane and −0.1% along its normal", "values": {"valence_offset_eV": 0.51, "conduction_offset_eV": 0.81, "work_of_separation_J_per_m2": 0.86, "shortest_distance_across_A": 2.27, "interface_dipole_eV": -0.62, "alignment": "staggered (type II), with the lower conduction edge in AgAlO₂ and the higher valence edge in KHoS₂"}, "standard_errors": {}, "definitions": {"valence_offset_eV": "The film's valence edge less the substrate's.", "conduction_offset_eV": "The film's conduction edge less the substrate's.", "work_of_separation_J_per_m2": "The energy to part the interface into two relaxed slabs, with the film still strained.", "shortest_distance_across_A": "The shortest distance between an atom of the substrate and one of the film.", "interface_dipole_eV": "How far joining raises the film's levels against the substrate's, from where a common vacuum level puts them."}, "search": ["the learned potential PET-MAD, with D3's dispersion, relaxed 32 placings, and has a work of separation of 0.85 J/m² for this one", "AgAlO₂ ends, before relaxing and in one cell of its face, in AgO₂, Al₂ at 0.8 Å, AgO₂ at 1.7 Å, AgO₂ at 2.5 Å", "KHoS₂ ends, before relaxing and in one cell of its face, in KHoS, S at 0.4 Å, KHoS at 3.0 Å", "the potential has no spin, and was given Y in place of Ho"], "other_endings": [], "bonding": "shortest distance across 2.27 Å (Ho–O, the film's atom first); contacts within 1.17 times their covalent radii and 0.7 Å of both atoms' shortest: Ho–O 1.9 per nm² at 2.27 Å, S–Ag 2.9 per nm² at 2.62–2.85 Å, K–O 3.8 per nm² at 2.73–2.77 Å, K–Al 1.9 per nm² at 3.33 Å, K–Ag 1.9 per nm² at 3.90–3.97 Å", "structure": {"cell_A": [[8.608, 0.0, 0.0], [0.0, 12.224, 0.0], [0.0, 0.0, 53.76]], "symbols": "Ag O O Al Al Ag O O Ag O O Al Al Ag O O Ag O O Al Al Ag O O Ag O O Al Al Ag O O Ag O O Al Al Ag O O Ag O O Al Al Ag O O Ag O O Al Al Ag O O Ag O O Al Al Ag O O Ag O O Al Al Ag O O Ag O O Al Al Ag O O Ag O O Al Al Ag O O Ag O O Al Al Ag O O Ag O O Al Al Ag O O Ag O O Al Al Ag O O Ag O O Al Al Ag O O Ag O O Al Al Ag O O Ag O O Al Al Ag O O Ag O O Al Al Ag O O Ag O O Al Al Ag O O Ag O O Al Al Ag O O Ag O O Al Al Ag O O Ag O O Al Al Ag O O Ag O O Al Al Ag O O Ag O O Al Al Ag O O S K Ho S S K Ho S S K Ho S S K Ho S S K Ho S S K Ho S S K Ho S S K Ho S S K Ho S S K Ho S S K Ho S S K Ho S S K Ho S S K Ho S S K Ho S S K Ho S S K Ho S S K Ho S S K Ho S S K Ho S S K Ho S", "substrate_atoms": 192, "positions_from_the_learned_potential_A": [[0.0, 3.05, 7.21], [8.61, 0.95, 7.39], [8.61, 5.16, 7.39], [1.43, 0.21, 8.23], [1.43, 5.9, 8.23], [2.87, 9.17, 8.93], [2.87, 11.29, 8.93], [2.87, 7.04, 8.93], [1.43, 3.05, 9.81], [1.43, 0.96, 9.92], [1.43, 5.15, 9.92], [8.61, 12.2, 10.68], [8.61, 6.13, 10.68], [1.44, 9.17, 11.47], [1.43, 11.25, 11.5], [1.43, 7.08, 11.5], [0.0, 3.06, 12.32], [0.0, 0.94, 12.34], [8.61, 5.17, 12.34], [1.43, 0.0, 13.16], [1.43, 6.11, 13.16], [2.87, 9.17, 13.99], [2.87, 11.27, 13.99], [2.87, 7.07, 13.99], [1.43, 3.06, 14.82], [1.43, 0.95, 14.82], [1.43, 5.16, 14.82], [0.0, 0.0, 15.65], [0.0, 6.11, 15.65], [1.43, 9.17, 16.47], [1.43, 11.27, 16.47], [1.43, 7.07, 16.47], [0.0, 3.06, 17.3], [0.0, 0.95, 17.3], [0.0, 5.16, 17.3], [1.43, 0.0, 18.13], [1.43, 6.11, 18.13], [2.87, 9.17, 18.96], [2.87, 11.27, 18.96], [2.87, 7.07, 18.96], [1.43, 3.06, 19.79], [1.43, 0.95, 19.79], [1.43, 5.16, 19.79], [0.0, 0.0, 20.62], [0.0, 6.11, 20.62], [1.44, 9.17, 21.45], [1.44, 11.28, 21.46], [1.44, 7.06, 21.46], [0.01, 3.06, 22.3], [0.01, 0.96, 22.29], [0.01, 5.15, 22.29], [1.44, 0.01, 23.11], [1.44, 6.1, 23.11], [2.88, 9.17, 23.95], [2.86, 11.28, 23.95], [2.86, 7.06, 23.94], [1.44, 3.06, 24.88], [1.43, 0.95, 24.88], [1.43, 5.16, 24.88], [8.58, 12.09, 25.55], [8.58, 6.24, 25.55], [1.46, 9.16, 26.49], [1.39, 11.36, 26.5], [1.4, 6.97, 26.51], [2.87, 3.05, 7.21], [2.87, 0.95, 7.39], [2.87, 5.16, 7.39], [4.3, 0.21, 8.23], [4.3, 5.9, 8.23], [5.74, 9.17, 8.93], [5.74, 11.29, 8.93], [5.74, 7.04, 8.93], [4.3, 3.05, 9.81], [4.3, 0.96, 9.92], [4.3, 5.15, 9.92], [2.87, 12.2, 10.68], [2.87, 6.13, 10.68], [4.3, 9.17, 11.47], [4.3, 11.25, 11.5], [4.3, 7.08, 11.5], [2.87, 3.06, 12.32], [2.87, 0.94, 12.34], [2.87, 5.17, 12.34], [4.3, 0.0, 13.16], [4.3, 6.11, 13.16], [5.74, 9.17, 13.99], [5.74, 11.27, 13.99], [5.74, 7.07, 13.99], [4.3, 3.06, 14.82], [4.3, 0.95, 14.82], [4.3, 5.16, 14.82], [2.87, 0.0, 15.65], [2.87, 6.11, 15.65], [4.3, 9.17, 16.47], [4.3, 11.27, 16.47], [4.3, 7.07, 16.47], [2.87, 3.06, 17.3], [2.87, 0.95, 17.3], [2.87, 5.16, 17.3], [4.3, 0.0, 18.13], [4.3, 6.11, 18.13], [5.74, 9.17, 18.96], [5.74, 11.27, 18.96], [5.74, 7.07, 18.96], [4.3, 3.06, 19.79], [4.3, 0.95, 19.79], [4.3, 5.16, 19.79], [2.87, 0.0, 20.62], [2.87, 6.11, 20.62], [4.31, 9.17, 21.45], [4.3, 11.28, 21.45], [4.3, 7.06, 21.45], [2.87, 3.06, 22.31], [2.86, 0.96, 22.3], [2.86, 5.15, 22.3], [4.29, 0.02, 23.09], [4.29, 6.09, 23.09], [5.75, 9.17, 23.95], [5.75, 11.27, 23.83], [5.75, 7.06, 23.83], [4.31, 3.06, 24.87], [4.32, 0.96, 24.82], [4.32, 5.15, 24.82], [2.9, 12.15, 25.64], [2.9, 6.2, 25.63], [4.32, 9.16, 26.45], [4.35, 11.29, 26.35], [4.35, 7.04, 26.35], [5.74, 3.05, 7.21], [5.74, 0.95, 7.39], [5.74, 5.16, 7.39], [7.17, 0.21, 8.23], [7.17, 5.9, 8.23], [0.0, 9.17, 8.93], [8.61, 11.29, 8.93], [8.61, 7.04, 8.93], [7.17, 3.05, 9.81], [7.17, 0.96, 9.92], [7.17, 5.15, 9.92], [5.74, 12.2, 10.68], [5.74, 6.13, 10.68], [7.17, 9.17, 11.47], [7.17, 11.25, 11.5], [7.17, 7.08, 11.5], [5.74, 3.06, 12.32], [5.74, 0.94, 12.34], [5.74, 5.17, 12.34], [7.17, 0.0, 13.16], [7.17, 6.11, 13.16], [8.61, 9.17, 13.99], [8.61, 11.27, 13.99], [8.61, 7.07, 13.99], [7.17, 3.06, 14.82], [7.17, 0.95, 14.82], [7.17, 5.16, 14.82], [5.74, 0.0, 15.65], [5.74, 6.11, 15.65], [7.17, 9.17, 16.47], [7.17, 11.27, 16.47], [7.17, 7.07, 16.47], [5.74, 3.06, 17.3], [5.74, 0.95, 17.3], [5.74, 5.16, 17.3], [7.17, 0.0, 18.13], [7.17, 6.11, 18.13], [8.61, 9.17, 18.96], [8.61, 11.27, 18.96], [8.61, 7.07, 18.96], [7.17, 3.06, 19.79], [7.17, 0.95, 19.79], [7.17, 5.16, 19.79], [5.74, 0.0, 20.62], [5.74, 6.11, 20.62], [7.18, 9.17, 21.45], [7.18, 11.28, 21.44], [7.18, 7.05, 21.44], [5.73, 3.06, 22.29], [5.74, 0.97, 22.27], [5.74, 5.14, 22.27], [7.18, 0.03, 23.07], [7.18, 6.08, 23.07], [0.0, 9.17, 23.95], [0.01, 11.27, 23.9], [0.01, 7.07, 23.9], [7.17, 3.06, 24.81], [7.17, 0.96, 24.81], [7.17, 5.15, 24.81], [5.74, 12.04, 25.47], [5.74, 6.29, 25.48], [7.19, 9.17, 26.5], [7.15, 11.33, 26.38], [7.15, 7.0, 26.38], [5.52, 5.11, 46.55], [3.04, 7.15, 46.54], [7.25, 7.15, 46.17], [0.55, 5.11, 46.2], [7.37, 7.15, 43.53], [4.91, 5.11, 43.45], [0.67, 5.11, 43.46], [2.51, 7.15, 43.28], [0.64, 5.13, 40.69], [6.82, 7.14, 40.5], [2.52, 7.14, 40.5], [4.38, 5.08, 40.31], [2.5, 7.17, 37.77], [0.06, 5.1, 37.58], [4.37, 5.1, 37.58], [6.24, 7.12, 37.39], [4.35, 5.13, 34.85], [1.92, 7.14, 34.66], [6.23, 7.14, 34.66], [8.1, 5.08, 34.47], [6.22, 7.14, 31.91], [3.81, 5.11, 31.64], [8.08, 5.1, 31.7], [1.35, 7.1, 31.59], [8.12, 5.02, 28.98], [5.68, 3.06, 28.64], [1.41, 7.03, 28.8], [3.16, 4.98, 28.42], [5.52, 9.19, 46.55], [3.04, 11.23, 46.54], [7.25, 11.22, 46.17], [0.55, 9.19, 46.2], [7.37, 11.23, 43.53], [4.91, 9.19, 43.45], [0.67, 9.19, 43.46], [2.51, 11.23, 43.28], [0.64, 9.21, 40.69], [6.82, 11.22, 40.5], [2.52, 11.21, 40.5], [4.38, 9.15, 40.31], [2.5, 11.24, 37.77], [0.06, 9.18, 37.58], [4.37, 9.18, 37.58], [6.24, 11.19, 37.39], [4.35, 9.21, 34.85], [1.92, 11.22, 34.66], [6.23, 11.21, 34.66], [8.1, 9.15, 34.47], [6.22, 11.2, 31.91], [3.78, 9.17, 31.76], [8.12, 9.17, 31.7], [1.35, 11.24, 31.58], [8.17, 9.17, 29.0], [5.68, 7.06, 28.73], [1.41, 11.3, 28.79], [3.14, 9.17, 28.83], [5.52, 1.04, 46.55], [3.04, 3.08, 46.54], [7.25, 3.08, 46.17], [0.55, 1.04, 46.2], [7.37, 3.08, 43.53], [4.91, 1.04, 43.45], [0.67, 1.04, 43.46], [2.51, 3.08, 43.28], [0.64, 1.06, 40.69], [6.82, 3.07, 40.5], [2.52, 3.06, 40.5], [4.38, 1.0, 40.31], [2.5, 3.09, 37.77], [0.06, 1.03, 37.58], [4.37, 1.03, 37.58], [6.24, 3.04, 37.39], [4.35, 1.06, 34.85], [1.92, 3.07, 34.66], [6.23, 3.06, 34.66], [8.1, 1.0, 34.47], [6.21, 3.06, 31.9], [3.81, 1.01, 31.63], [8.08, 1.0, 31.7], [1.38, 3.05, 31.62], [8.12, 1.09, 28.98], [5.68, 11.28, 28.73], [1.4, 3.06, 28.97], [3.15, 1.13, 28.36]], "relaxed_positions_A": [[0.0, 3.05, 7.21], [8.61, 0.95, 7.39], [8.61, 5.16, 7.39], [1.43, 0.21, 8.23], [1.43, 5.9, 8.23], [2.87, 9.17, 8.93], [2.87, 11.29, 8.93], [2.87, 7.04, 8.93], [1.43, 3.05, 9.81], [1.43, 0.96, 9.92], [1.43, 5.15, 9.92], [8.61, 12.2, 10.68], [8.61, 6.13, 10.68], [1.44, 9.17, 11.47], [1.43, 11.25, 11.5], [1.43, 7.08, 11.5], [0.0, 3.06, 12.32], [0.0, 0.94, 12.34], [8.61, 5.17, 12.34], [1.43, 0.0, 13.16], [1.43, 6.11, 13.16], [2.87, 9.17, 13.99], [2.87, 11.27, 13.99], [2.87, 7.07, 13.99], [1.43, 3.06, 14.82], [1.43, 0.95, 14.82], [1.43, 5.16, 14.82], [0.0, 0.0, 15.65], [0.0, 6.11, 15.65], [1.43, 9.17, 16.47], [1.43, 11.27, 16.47], [1.43, 7.07, 16.47], [0.0, 3.06, 17.3], [0.0, 0.95, 17.3], [0.0, 5.16, 17.3], [1.43, 0.0, 18.13], [1.43, 6.11, 18.13], [2.87, 9.17, 18.96], [2.87, 11.27, 18.96], [2.87, 7.07, 18.96], [1.43, 3.06, 19.79], [1.43, 0.95, 19.79], [1.43, 5.16, 19.79], [0.0, 0.0, 20.62], [0.0, 6.11, 20.62], [1.44, 9.17, 21.46], [1.44, 11.28, 21.45], [1.44, 7.06, 21.45], [0.01, 3.06, 22.32], [0.01, 0.96, 22.28], [0.01, 5.15, 22.28], [1.44, 0.01, 23.12], [1.44, 6.1, 23.12], [2.88, 9.17, 23.97], [2.85, 11.29, 23.95], [2.85, 7.04, 23.95], [1.43, 3.06, 24.92], [1.42, 0.96, 24.87], [1.42, 5.15, 24.87], [8.57, 12.09, 25.54], [8.57, 6.24, 25.54], [1.46, 9.17, 26.47], [1.38, 11.36, 26.48], [1.38, 6.98, 26.48], [2.87, 3.05, 7.21], [2.87, 0.95, 7.39], [2.87, 5.16, 7.39], [4.3, 0.21, 8.23], [4.3, 5.9, 8.23], [5.74, 9.17, 8.93], [5.74, 11.29, 8.93], [5.74, 7.04, 8.93], [4.3, 3.05, 9.81], [4.3, 0.96, 9.92], [4.3, 5.15, 9.92], [2.87, 12.2, 10.68], [2.87, 6.13, 10.68], [4.3, 9.17, 11.47], [4.3, 11.25, 11.5], [4.3, 7.08, 11.5], [2.87, 3.06, 12.32], [2.87, 0.94, 12.34], [2.87, 5.17, 12.34], [4.3, 0.0, 13.16], [4.3, 6.11, 13.16], [5.74, 9.17, 13.99], [5.74, 11.27, 13.99], [5.74, 7.07, 13.99], [4.3, 3.06, 14.82], [4.3, 0.95, 14.82], [4.3, 5.16, 14.82], [2.87, 0.0, 15.65], [2.87, 6.11, 15.65], [4.3, 9.17, 16.47], [4.3, 11.27, 16.47], [4.3, 7.07, 16.47], [2.87, 3.06, 17.3], [2.87, 0.95, 17.3], [2.87, 5.16, 17.3], [4.3, 0.0, 18.13], [4.3, 6.11, 18.13], [5.74, 9.17, 18.96], [5.74, 11.27, 18.96], [5.74, 7.07, 18.96], [4.3, 3.06, 19.79], [4.3, 0.95, 19.79], [4.3, 5.16, 19.79], [2.87, 0.0, 20.62], [2.87, 6.11, 20.62], [4.3, 9.17, 21.47], [4.3, 11.28, 21.45], [4.3, 7.06, 21.45], [2.87, 3.06, 22.33], [2.86, 0.96, 22.29], [2.86, 5.15, 22.29], [4.29, 0.02, 23.1], [4.29, 6.09, 23.1], [5.74, 9.17, 23.98], [5.75, 11.27, 23.82], [5.75, 7.07, 23.82], [4.31, 3.06, 24.88], [4.32, 0.97, 24.81], [4.32, 5.14, 24.81], [2.9, 12.16, 25.66], [2.9, 6.17, 25.66], [4.32, 9.17, 26.46], [4.35, 11.28, 26.32], [4.35, 7.05, 26.32], [5.74, 3.05, 7.21], [5.74, 0.95, 7.39], [5.74, 5.16, 7.39], [7.17, 0.21, 8.23], [7.17, 5.9, 8.23], [0.0, 9.17, 8.93], [8.61, 11.29, 8.93], [8.61, 7.04, 8.93], [7.17, 3.05, 9.81], [7.17, 0.96, 9.92], [7.17, 5.15, 9.92], [5.74, 12.2, 10.68], [5.74, 6.13, 10.68], [7.17, 9.17, 11.47], [7.17, 11.25, 11.5], [7.17, 7.08, 11.5], [5.74, 3.06, 12.32], [5.74, 0.94, 12.34], [5.74, 5.17, 12.34], [7.17, 0.0, 13.16], [7.17, 6.11, 13.16], [8.61, 9.17, 13.99], [8.61, 11.27, 13.99], [8.61, 7.07, 13.99], [7.17, 3.06, 14.82], [7.17, 0.95, 14.82], [7.17, 5.16, 14.82], [5.74, 0.0, 15.65], [5.74, 6.11, 15.65], [7.17, 9.17, 16.47], [7.17, 11.27, 16.47], [7.17, 7.07, 16.47], [5.74, 3.06, 17.3], [5.74, 0.95, 17.3], [5.74, 5.16, 17.3], [7.17, 0.0, 18.13], [7.17, 6.11, 18.13], [8.61, 9.17, 18.96], [8.61, 11.27, 18.96], [8.61, 7.07, 18.96], [7.17, 3.06, 19.79], [7.17, 0.95, 19.79], [7.17, 5.16, 19.79], [5.74, 0.0, 20.62], [5.74, 6.11, 20.62], [7.17, 9.17, 21.46], [7.18, 11.28, 21.43], [7.18, 7.06, 21.43], [5.73, 3.06, 22.31], [5.73, 0.97, 22.27], [5.73, 5.14, 22.27], [7.18, 0.03, 23.07], [7.18, 6.08, 23.07], [0.0, 9.17, 23.96], [0.0, 11.27, 23.89], [0.0, 7.06, 23.89], [7.17, 3.06, 24.85], [7.17, 0.96, 24.8], [7.17, 5.15, 24.8], [5.74, 12.04, 25.47], [5.74, 6.29, 25.47], [7.19, 9.17, 26.5], [7.14, 11.33, 26.36], [7.14, 7.01, 26.36], [5.56, 5.11, 46.44], [3.08, 7.15, 46.44], [7.29, 7.15, 46.06], [0.59, 5.12, 46.1], [7.41, 7.15, 43.43], [4.95, 5.11, 43.35], [0.71, 5.11, 43.35], [2.55, 7.15, 43.17], [0.68, 5.13, 40.59], [6.86, 7.14, 40.4], [2.56, 7.14, 40.4], [4.42, 5.08, 40.21], [2.54, 7.17, 37.66], [0.1, 5.1, 37.47], [4.41, 5.1, 37.47], [6.28, 7.12, 37.28], [4.39, 5.13, 34.74], [1.96, 7.14, 34.55], [6.27, 7.14, 34.55], [8.14, 5.08, 34.36], [6.27, 7.14, 31.82], [3.84, 5.11, 31.57], [8.09, 5.1, 31.64], [1.36, 7.08, 31.49], [8.13, 5.02, 28.88], [5.68, 3.06, 28.53], [1.4, 7.04, 28.75], [3.13, 4.97, 28.23], [5.56, 9.19, 46.44], [3.08, 11.23, 46.44], [7.29, 11.23, 46.06], [0.59, 9.19, 46.1], [7.41, 11.23, 43.43], [4.95, 9.19, 43.35], [0.71, 9.19, 43.35], [2.55, 11.23, 43.17], [0.68, 9.21, 40.59], [6.86, 11.22, 40.4], [2.56, 11.21, 40.4], [4.42, 9.15, 40.21], [2.54, 11.24, 37.66], [0.1, 9.18, 37.47], [4.41, 9.18, 37.47], [6.28, 11.19, 37.28], [4.39, 9.21, 34.74], [1.96, 11.22, 34.55], [6.27, 11.21, 34.55], [8.14, 9.15, 34.36], [6.27, 11.2, 31.82], [3.8, 9.17, 31.71], [8.15, 9.17, 31.65], [1.36, 11.26, 31.49], [8.18, 9.17, 28.95], [5.68, 7.07, 28.7], [1.4, 11.3, 28.75], [3.12, 9.17, 28.79], [5.56, 1.04, 46.44], [3.08, 3.08, 46.44], [7.29, 3.08, 46.06], [0.59, 1.04, 46.1], [7.41, 3.08, 43.43], [4.95, 1.04, 43.35], [0.71, 1.04, 43.35], [2.55, 3.08, 43.17], [0.68, 1.06, 40.59], [6.86, 3.07, 40.4], [2.56, 3.07, 40.4], [4.42, 1.0, 40.21], [2.54, 3.09, 37.66], [0.1, 1.03, 37.47], [4.41, 1.03, 37.47], [6.28, 3.04, 37.28], [4.39, 1.06, 34.74], [1.96, 3.07, 34.55], [6.27, 3.07, 34.55], [8.14, 1.0, 34.36], [6.25, 3.06, 31.79], [3.84, 1.01, 31.57], [8.09, 1.01, 31.64], [1.39, 3.06, 31.49], [8.13, 1.09, 28.88], [5.68, 11.26, 28.7], [1.38, 3.06, 28.89], [3.13, 1.14, 28.23]], "largest_force_eV_per_A": 0.052}, "run_times": ["structure search with the learned potential PET-MAD and D3 (276 atoms): 1,030 s on 16 vCPUs (AMD EPYC).", "r²SCAN+rVV10 potentials and edges of a bulk crystal in our DFT code, 2 runs (4 to 8 atoms): 3 to 6 s each on 16 vCPUs (AMD EPYC).", "HSE06 band edges of a bulk crystal in our DFT code (8 atoms): 8 s on 16 vCPUs (AMD EPYC).", "HSE06 band edges of a bulk crystal in our DFT code (4 atoms): 18 s on 16 vCPUs (AMD EPYC).", "r²SCAN+rVV10 relaxation of a slab in our DFT code, 3 runs (84 to 276 atoms): 62 to 1,750 s each on 16 vCPUs (Intel Xeon).", "r²SCAN+rVV10 single point of a slab in our DFT code, 3 runs (84 to 276 atoms): 55 to 886 s each on 16 vCPUs (Intel Xeon)."]}